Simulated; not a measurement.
{"property": "ideal shear strength", "host": "Y2O3", "host_structure": "bixbyite-type", "load": "shear on (0 1 1) along [1 -1 1]", "series": ["Ideal strengths of bixbyite-type Y2O3", "The ideal strength of bixbyite-type crystals in shear on (0 1 1) along [1 -1 1]"], "definition": "The crystal's (0 1 1) planes, whose normal is z, are sheared evenly towards [1 -1 1], which is x, with its atoms and the other five stresses relaxed. The ideal strength is the first peak of the true stress against the engineering strain, along a path that keeps the cell's periodicity and the symmetry that the load leaves. It is an upper bound for a crystal with no defects, and real ones usually fail far below it.", "method": "r²SCAN, PBEsol and RPBE each relaxed the crystal and followed its own path, in VASP 6.6.1 (a patched build), in a cell of 40 atoms with 32 k-points and Gaussian smearing of 0.07 eV. All values are from plane waves to 600 eV and the PAW datasets Y_sv and O_GW_new. Stresses were corrected for the basis's Pulay stress. An optimiser of ours relaxed whatever the load's symmetry leaves free, until what was left should change the stress by about 1% or 0.02 GPa, though a point, even the peak, can be some 6% high where the crystal is about to give way. The highest point was then nudged, within that symmetry, and relaxed again more tightly. A fall of under 2% or 0.03 GPa isn't counted as a peak. The peak is the highest calculated point, so its strain can be off by half a step, and its stress can be about 2% low. HSE06 is a single point at r²SCAN's peak, on 4 k-points. Its stress is the slope of its energy along that path, with r²SCAN's change to the finer mesh added, so it only estimates its own peak. The runs had no spin. r²SCAN's path was tested near its highest stress, and further back if it was unstable there. The test took the phonons by finite displacements (Phonopy), at Γ alone, and long waves in every direction from the elastic constants under that stress. It misses instabilities at other wavevectors, and any that has healed by that strain. Wavevectors are in the conventional cell's reciprocal vectors. A long wave's stiffness isn't given where a phonon at Γ is imaginary. Gaps are those on the k-mesh. There is no spin–orbit coupling, zero-point motion or temperature.", "known_errors": "On the cases calculated so far, the main method missed its check against published measurements, most of them taken from abstracts or at second hand: a crystal's lowest limit in shear differed from the stress at an indenter's first pop-in by 38% (1.9 GPa) at the median of 22 crystals, and was the higher in 12, and the order was right in 83% of the pairs whose measurements differ by over 30%. In a sample of cases, a finer k-mesh with less smearing moved most peaks by under 1%, but several metals' by up to 7%. Where a curve pauses, the mesh can also decide whether that pause counts as the first peak, and so change the value severalfold. Single points in a second code, our DFT code, on the same structures gave most peak stresses within 2%, and all over 1 GPa within 6%. Where PBEsol's peak was estimated in the same way as HSE06's, as a test, it missed that functional's own by 1% at the median, but by over 10% in a few cases.", "peak_stress_GPa": {"r2SCAN": 12.0, "PBEsol": 11.6, "RPBE": 10.8, "HSE06": 12.4}, "agreement": "The methods span 1.6 GPa, or 14% of their mean size.", "strain_at_the_peak_percent": {"r2SCAN": 25.6, "PBEsol": 24.5, "RPBE": 24.5}, "how_the_path_ends": {"r2SCAN, PBEsol and RPBE": "The stress passes through a smooth peak."}, "earlier_instability": "In r²SCAN the path becomes unstable at about 23.5% strain and 11.6 GPa, which is 97% of its highest stress, by a soft phonon at Γ. Beyond that the crystal would leave this path. It may fail there, or turn into a less symmetric form that carries more, which wasn't followed.", "peak_stress_over_modulus_under_this_load_r2SCAN": 0.197, "unstrained_crystal": {"space_group": "Ia-3 (206)", "conventional_cell_to_which_the_indices_refer": {"r2SCAN": {"a_ang": 10.613}, "PBEsol": {"a_ang": 10.544}, "RPBE": {"a_ang": 10.743}}, "modulus_under_this_load_from_the_elastic_constants_r2SCAN_GPa": 61, "the_same_from_a_parabola_through_the_path's_first_three_points_r2SCAN_GPa": 61, "structure_r2SCAN": {"cell_ang": [[-3.064, -4.333, 7.504], [9.191, 0.0, 0.0], [-3.064, 8.665, 0.0]], "atoms_ang": ["Y 1.532 2.166 3.752", "Y -1.532 -2.166 3.752", "Y -1.532 4.333 0.000", "Y 4.596 0.000 0.000", "Y 4.396 2.967 1.876", "Y 4.795 -2.967 5.628", "Y -1.332 4.192 3.508", "Y 4.396 6.640 0.244", "Y 1.332 -0.942 5.384", "Y -4.396 3.109 5.873", "Y -1.332 1.365 5.628", "Y -1.731 7.300 1.876", "Y 4.396 0.141 3.997", "Y -1.332 -2.307 7.260", "Y 1.731 5.275 2.120", "Y 7.460 1.224 1.632", "O 3.793 2.398 3.990", "O 3.927 5.142 5.465", "O 3.539 -1.083 5.792", "O 0.996 -2.124 7.267", "O 0.863 4.328 4.071", "O 0.729 4.423 7.185", "O 4.060 5.189 1.958", "O 6.603 3.391 1.794", "O 0.996 1.268 5.784", "O 3.539 2.024 7.423", "O -2.200 3.528 5.473", "O -2.335 6.178 3.834", "O -0.729 1.935 3.515", "O -0.863 -0.809 2.040", "O -0.475 5.415 1.712", "O 2.067 6.457 0.238", "O 2.200 0.005 3.433", "O 2.335 -0.090 0.319", "O -0.996 -0.856 5.546", "O -3.539 0.942 5.711", "O 2.067 3.065 1.721", "O -0.475 2.308 0.081", "O 5.264 0.804 2.031", "O 5.398 -1.845 3.671"]}}, "path_r2SCAN": {"columns": ["strain_percent", "stress_GPa", "energy_meV_per_atom", "volume_change_percent", "strain_along_z_percent", "the_Y–O_bond_that_stretches_most_ang", "gap_eV"], "rows": ["0.0 | 0.0 | 0.0 | 0.0 | 0.0 | 2.336 | 4.66", "1.4 | 0.85 | 0.6 | 0.0 | 0.0 | 2.343 | 4.66", "3.5 | 2.11 | 3.5 | 0.0 | -0.1 | 2.356 | 4.63", "7.0 | 4.18 | 13.8 | -0.1 | -0.2 | 2.38 | 4.57", "10.5 | 6.16 | 30.8 | -0.3 | -0.5 | 2.409 | 4.49", "14.0 | 7.99 | 54.2 | -0.6 | -0.9 | 2.446 | 4.39", "17.5 | 9.61 | 83.6 | -0.9 | -1.4 | 2.495 | 4.29", "21.0 | 10.9 | 118.4 | -1.4 | -2.1 | 2.567 | 4.19", "24.5 | 11.8 | 157.9 | -2.0 | -2.8 | 2.7 | 4.07", "25.6 | 12.0 | 170.2 | -2.1 | -2.9 | 2.791 | 4.04", "28.0 | 11.6 | 199.2 | -2.3 | -3.3 | 3.038 | 3.96"]}, "tests_of_stability_r2SCAN": {"columns": ["strain_percent", "lowest_phonon", "stiffness_of_the_softest_long_wave_GPa"], "rows": ["14.0 | 2.96 THz at Γ | 29.8", "21.0 | 1.84 THz at Γ | 15.6", "24.5 | 1.16i THz at Γ | –"]}, "path_PBEsol_strain_percent_and_stress_GPa": "0.0 0.0; 1.4 0.82; 3.5 2.06; 7.0 4.07; 10.5 6.01; 14.0 7.81; 17.5 9.4; 21.0 10.7; 24.5 11.6; 28.0 11.3", "path_RPBE_strain_percent_and_stress_GPa": "0.0 0.0; 1.4 0.79; 3.5 1.98; 7.0 3.92; 10.5 5.78; 14.0 7.51; 17.5 9.03; 21.0 10.2; 24.5 10.8; 26.2 10.7", "at_the_highest_stress_r2SCAN": {"space_group": "P-1 (2)", "stresses_xx_yy_zz_yz_xz_xy_GPa_tension_positive": [0.0, -0.01, 0.0, 0.01, 12.0, 0.0], "bonds_in_the_cell_with_their_lengths_unstrained_and_here_ang": ["2 Y–O: 2.34 to 2.79", "2 Y–O: 2.28 to 2.58", "2 Y–O: 2.34 to 2.58", "2 Y–O: 2.28 to 2.49", "2 Y–O: 2.27 to 2.43", "2 Y–O: 2.28 to 2.42", "2 Y–O: 2.25 to 2.37", "29 more sets", "2 Y–O: 2.25 to 2.16", "2 Y–O: 2.27 to 2.17", "2 Y–O: 2.28 to 2.16"], "structure": {"cell_ang": [[-1.448, -4.782, 7.286], [9.091, 0.0, 0.0], [-2.36, 8.835, 0.0]], "atoms_ang": ["Y 2.641 2.027 3.643", "Y -0.724 -2.391 3.643", "Y -1.180 4.418 0.000", "Y 4.546 0.000 0.000", "Y 5.095 2.960 1.710", "Y 5.860 -3.282 5.526", "Y -0.112 4.044 3.371", "Y 4.928 6.675 0.083", "Y 2.617 -1.309 5.157", "Y -2.680 2.955 5.584", "Y 0.187 1.094 5.576", "Y -0.577 7.336 1.761", "Y 5.395 0.010 3.916", "Y 0.355 -2.621 7.204", "Y 2.666 5.363 2.129", "Y 7.963 1.099 1.703", "O 4.822 2.306 3.979", "O 5.651 4.953 5.169", "O 4.862 -1.166 5.901", "O 2.714 -2.657 6.918", "O 2.042 4.398 4.103", "O 3.096 3.983 6.947", "O 4.895 5.175 1.698", "O 7.254 3.370 2.079", "O 2.503 0.925 5.569", "O 5.702 1.739 7.265", "O -0.470 3.248 5.425", "O -0.843 6.129 3.684", "O 0.460 1.748 3.307", "O -0.368 -0.899 2.117", "O 0.421 5.220 1.385", "O 2.569 6.711 0.368", "O 3.241 -0.344 3.183", "O 2.187 0.071 0.339", "O 0.388 -1.121 5.589", "O -1.971 0.684 5.207", "O 2.780 3.129 1.718", "O -0.419 2.315 0.022", "O 5.753 0.806 1.862", "O 6.126 -2.075 3.602"]}}, "gaps_there_on_HSE06's_mesh_eV": {"HSE06": 4.96, "r2SCAN": 4.03}, "run_times": ["r²SCAN relaxation of the crystal, in VASP (40 atoms): 1,573 s on 32 vCPUs (AMD EPYC).", "r²SCAN relaxations along the path, in VASP, 8 runs (40 atoms): 1,324 to 11,776 s each on 32 vCPUs (AMD EPYC).", "HSE06 single point at the peak, in VASP (40 atoms): 2,459 s on 32 vCPUs (AMD EPYC).", "r²SCAN single point at the peak, in VASP (40 atoms): 126 s on 32 vCPUs (AMD EPYC).", "r²SCAN phonons and stiffness of the unstrained crystal, in VASP (40 atoms): 10,218 s on 32 vCPUs (AMD EPYC).", "r²SCAN phonons and stiffness of the strained crystal, in VASP, 3 runs (40 atoms): 19,589 to 24,428 s each on 32 vCPUs (AMD EPYC, Intel Xeon).", "PBEsol relaxation of the crystal, in VASP (40 atoms): 636 s on 32 vCPUs (AMD EPYC).", "PBEsol relaxations along the path, in VASP, 5 runs (40 atoms): 1,207 to 1,535 s each on 32 vCPUs (AMD EPYC).", "RPBE relaxation of the crystal, in VASP (40 atoms): 448 s on 32 vCPUs (Intel Xeon).", "RPBE relaxations along the path, in VASP, 7 runs (40 atoms): 1,420 to 3,020 s each on 32 vCPUs (AMD EPYC, Intel Xeon)."]}